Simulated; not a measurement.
{"series": "Local modes of v_O–H_i in α-Al₂O₃, by charge", "what_changes": "the charge", "about": "These values are gathered from the members' own records, and the series may have further members that aren't given here. A pair of members is compared in the methods that have both. The methods disagree on it if two put it in opposite orders, each by more than any stated margin, and it's otherwise too close to tell if one is within that margin. Signs are counted likewise. A percentage is null where the mean size is within the margin. Agreement between methods doesn't show that they're right.", "quantities": [{"quantity": "the harmonic wavenumber of the highest local vibrational mode of the defect's light atoms and their neighbours, in cm⁻¹", "methods_and_checks": ["Plane-wave PAW DFT in VASP, by finite displacements, in cells of 64 to 224 sites. Each method relaxes the defect itself, on one fixed lattice. A mode counts as local only outside the host's phonon bands, so a defect with none may still vibrate faster than one whose mode lies in a gap between them. Another method's value is for the mode that is highest in r²SCAN, though it may not be that method's own highest. It's r²SCAN's value times their ratio, which may be from a smaller cell or fewer k-points. A small v is a vacancy. For modes of H, r²SCAN passed a check against 43 measured lines, mostly stretches, in Si, Ge, III–V and II–VI compounds and oxides. Taking the anharmonic fundamental where one is given, it was 3.3% off on average and 12% at worst, and its changes between defects in one host were 15% off, with the right sign in all 61 that were over 3%. Ten of those stretches have only a harmonic value, which was 5% too high on average. With the same anharmonic shifts, HSE06 was about 4% off (mostly too high), PBEsol 6% (mostly too low) and RPBE 3%."], "members": [{"member": "-3", "note": "In r²SCAN it lies 123% above the host's phonon bands. The light atom with the largest share is H (98%), which is nearest to Al at 1.58 Å and Al at 1.66 Å.", "r²SCAN": 1957.0, "HSE06": 1956.0, "PBEsol": 1752.0, "RPBE": 1852.0}, {"member": "-1", "note": "In r²SCAN it lies 156% above the host's phonon bands. The light atom with the largest share is H (98%), which is nearest to Al at 1.53 Å and Al at 1.77 Å.", "r²SCAN": 2245.0, "HSE06": 2236.0, "PBEsol": 2068.0, "RPBE": 2138.0}, {"member": "+1", "note": "In r²SCAN it lies 44% above the host's phonon bands. The light atom with the largest share is H (95%), which is nearest to Al at 1.91 Å and Al at 1.91 Å. The H is substitutional.", "r²SCAN": 1262.0, "HSE06": 1264.0, "PBEsol": 1259.0, "RPBE": 1284.0}], "agreement": {"margin": 10.0, "all methods": {"on_each_member's_sign": {"agree": 3, "disagree": 0}, "on_each_pair's_order": {"agree": 3, "disagree": 0}}, "HSE06 against r²SCAN": {"on_each_member's_sign": {"agree": 3, "disagree": 0}, "on_each_pair's_order": {"agree": 3, "disagree": 0}, "mean_difference": -2.67, "mean_absolute_difference_as_percent_of_the_mean_size": 0.2, "mean_absolute_difference_in_changes_between_members_as_percent_of_their_mean_size": 1.1}, "PBEsol against r²SCAN": {"on_each_member's_sign": {"agree": 3, "disagree": 0}, "on_each_pair's_order": {"agree": 3, "disagree": 0}, "mean_difference": -128.0, "mean_absolute_difference_as_percent_of_the_mean_size": 7.0, "mean_absolute_difference_in_changes_between_members_as_percent_of_their_mean_size": 20.5}, "RPBE against r²SCAN": {"on_each_member's_sign": {"agree": 3, "disagree": 0}, "on_each_pair's_order": {"agree": 3, "disagree": 0}, "mean_difference": -63.3, "mean_absolute_difference_as_percent_of_the_mean_size": 4.3, "mean_absolute_difference_in_changes_between_members_as_percent_of_their_mean_size": 13.1}}}]}